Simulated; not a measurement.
{"formula": "Ba3Y2TcO9", "space_group": "P-3m1", "property": "plasma frequency and Fermi velocity", "method": {"name": "r²SCAN", "program": "The DFT code and BoltzTraP2 26.3.1", "known_error": "In our tests on 28 metals, its plasma frequencies missed the measured ones by 13% in the median and were mostly too high, most of all in the magnets Fe and FeSn, at 1.7 and 2.6 times the measured."}, "notes": ["BoltzTraP2 interpolated the bands from 238 irreducible k-points. The sums over the Fermi surface are at 300 K, without spin–orbit coupling. The plasma frequency is Drude's, unscreened. All electrons are taken to have one mean free path λ, which isn't calculated. Correlations that make electrons heavier are left out.", "These are the figures of the magnetic order that is given, and can change much with that order.", "The remaining notes are on the crystal's structure and ground state.", "Without a U, r²SCAN can turn an insulating oxide or halide with moments into a metal.", "r²SCAN can give a metal moments that are too large, or that the real one lacks, and can choose the wrong order."], "caution": "Some of these results are doubtful; see the notes after them.", "values": {"plasma_frequency_eV": 0.29, "rms_fermi_velocity_1e5_m_per_s": 0.76, "resistivity_times_mean_free_path_1e-16_ohm_m2": 480, "lowest_plasma_frequency_eV": 0.18, "highest_plasma_frequency_eV": 0.34, "resistivity_times_mean_free_path_along_best_axis_1e-16_ohm_m2": 385, "resistivity_times_mean_free_path_along_worst_axis_1e-16_ohm_m2": 955, "spin_polarisation_of_current_percent": 100}, "structure": {"cell": {"a": 6.026, "c": 7.335}, "sites": [["Ba", "1a", 0, 0, 0], ["Ba", "2d", "1/3", "2/3", 0.317], ["Y", "2d", "1/3", "2/3", 0.8278], ["Tc", "1b", 0, 0, 0.5], ["O", "3e", 0.5, 0, 0], ["O", "6i", 0.1517, 0.8483, 0.6476]], "relaxed_in": "r²SCAN", "starting_structure": "a guess, made by putting other elements into another crystal's structure, and relaxing or resizing it with learned potentials"}, "ground_state": {"method": "r²SCAN", "program": "dft", "energy_above_hull_meV_per_atom": 9, "magnetic_order": "ferromagnetic", "kind_of_order_is_decided_in_this_method": false}, "notes_on_the_results": {"notes": ["The plasma frequency is 0.34 eV in the ab plane and 0.18 along c, with a root mean square of 0.29.", "The resistivity times λ is 385 × 10⁻¹⁶ Ω m² in the ab plane and 955 along c, with a harmonic mean of 480.", "The mean plasma frequency is 0.29 eV for the majority spin and 0.00 eV for the minority spin, which add in squares. In these sums the two spins have 0.09 and 0.00 states per eV and atom. With one relaxation time, the current's spin polarisation is 100%, in favour of the majority spin.", "A plasma frequency under 0.2 eV may be mostly the k-mesh's noise.", "In this method it has few carriers, whose number rests on a slight overlap of the bands, so these figures are only rough.", "The remaining notes are on the crystal's structure and ground state.", "The magnetic order is undecided, since the lowest states are too close to rank with confidence.", "The Tc ions lie on a symmetry axis and, by a rough count from the net moment, may have their d level partly filled. Uniform strains that split it led to no clearly lower state, but no run started from a Jahn–Teller distortion that alternates from ion to ion. So r²SCAN could have missed a gap that needs such a distortion, or an order of the orbitals or charges."]}, "run_times": {"this_property": ["r²SCAN single point with band energies, 5 runs (15 atoms, 8×8×8 k-mesh, spin-polarised): from 22 s (bands at 320 k-points) to 63 s (bands at 238 k-points) on 16 vCPUs, summing to 3.3 min.", "BoltzTraP2, band interpolation and Boltzmann transport, 3 runs (15 atoms, 4 bands): from 2 s (101 irreducible k-points) to 3 s (55 irreducible k-points) on 4 vCPUs (Intel Xeon), summing to 7 s.", "Together these used 54 vCPU-minutes."]}}